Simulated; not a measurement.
{"formula": "Ti5Sn3Si", "space_group": "P6_3/mcm", "property": "orbital make-up of the electronic states", "method": {"name": "r²SCAN, with Löwdin's projections of the states", "program": "our DFT code", "known_error": "In our tests on 61 crystals, our DFT code and VASP agreed within 0.05 eV on a centre and 1 point on a share nine times in ten, but another choice of orbitals often changes a share by 10 to 60% of itself, and typically moves a centre by 0.1 eV, or by 0.3 for an early metal's d and 0.7 for a metal's p."}, "notes": ["Our DFT code projects the states on free atoms' orbitals, made orthogonal by Löwdin's method, and our own script averages over energy, so counts and shares are approximate.", "A shell's centre is the mean energy of the middle 80% of its filled states, over all its element's atoms, and its marks are the means around their 10% and 90% points. Its count includes its share of the bonds, so a formally empty shell has one too.", "Energies are from the Fermi level, and states are counted down to −17 eV. A shell may have gaps between its marks, so its centre is a mean and needn't be a level. Weight in a distant band can pull a mark far out, and the centre too.", "Densities of states are of both spins, and are converged to about 5%, except beside narrow peaks and in dips. Those at the Fermi level are averaged over about 0.1 eV, so beside a steep edge they take in its tail.", "The rest of the states lies in shells that aren't named, such as most elements' outer s, or in no orbital, as between the atoms. Most metals' empty p shells aren't projected on, so their neighbours' counts and shares take in part of that weight.", "These states are calculated without spin–orbit coupling, which would split Sn 5p."], "values": {"filled_shells": {"Ti 3d": {"electrons_per_atom": 3.0, "centre_eV": -1.52, "lower_mark_eV": -4.6, "upper_mark_eV": -0.2}, "Sn 5s": {"electrons_per_atom": 1.4, "centre_eV": -7.9, "lower_mark_eV": -9.5, "upper_mark_eV": -4.5}, "Sn 5p": {"electrons_per_atom": 3.1, "centre_eV": -2.91, "lower_mark_eV": -5.8, "upper_mark_eV": -1.1}, "Si 3p": {"electrons_per_atom": 3.0, "centre_eV": -3.52, "lower_mark_eV": -7.4, "upper_mark_eV": -1.3}}, "states_at_the_fermi_level_per_eV_per_atom": 0.65, "mean_states_per_eV_per_atom_in_ranges_from_the_fermi_level": {"−1.5 to 0 eV": 0.8, "−0.3 to 0 eV": 0.84, "0 to 0.3 eV": 0.54, "0 to 1.5 eV": 0.84}, "shares_at_the_fermi_level_percent": {"Ti 3d": 87, "Sn 5p": 5, "Si 3p": 3, "the rest": 5}, "states_at_the_fermi_level_per_eV_per_atom_of_its_element": {"Ti 3d": 1.02, "Sn 5s": 0.007, "Sn 5p": 0.1, "Si 3p": 0.15}}, "structure": {"cell": {"a": 8.209, "c": 5.506}, "sites": [["Ti", "4d", "1/3", "2/3", 0], ["Ti", "6g", 0.2579, 0, 0.25], ["Sn", "6g", 0.6056, 0, 0.25], ["Si", "2b", 0, 0, 0]], "relaxed_in": "r²SCAN", "starting_structure": "a guess, made by putting other elements into another crystal's structure, and relaxing or resizing it with learned potentials"}, "ground_state": {"method": "r²SCAN", "program": "our DFT code", "energy_above_hull_meV_per_atom": 0, "magnetic_order": "none"}, "notes_on_the_results": {"notes": ["Within 1.5 eV of the Fermi level the density of states, per eV and atom and averaged over about 0.1 eV, is highest (1.49) at +1.30 eV. Within 1.5 eV of the Fermi level it is lowest (0.49) at +0.20 eV."]}, "run_times": {"this_property": ["Our DFT code, r²SCAN single point with density of states (18 atoms, 175 k-points, 1,200-point k-mesh for the density of states): 38 s on 16 vCPUs (Intel Xeon)."]}}